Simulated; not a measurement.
{"formula": "Ag2HgSiS4", "space_group": "Pmn2_1", "property": "Seebeck coefficient against doping and temperature", "of": {"carriers": "electrons"}, "method": {"name": "Boltzmann equation at a constant relaxation time, on r²SCAN's bands with spin–orbit coupling", "program": "The DFT code and BoltzTraP2 26.3.1", "known_error": "In our tests on 18 doped crystals with gaps under 1 eV in r²SCAN, it missed 76 measured coefficients by 24 μV/K in the median, and nine in ten by under 100."}, "notes": ["BoltzTraP2 interpolated the bands from 99 k-points that symmetry leaves distinct, and misses further points near the edges by about 1 meV.", "Each mass is that of one parabolic band with as many electrons and the same conductivity or Seebeck coefficient. Those are of the electrons alone, and count the undoped crystal's own among them.", "The values without an axis are for grains of all orientations side by side.", "While one sign of carrier conducts, the coefficient depends on how the relaxation time changes with energy, and not on its length. The second set of values has scattering in proportion to the density of states, which in doped crystals missed measurements by more, nearly always falling short, and sometimes had the wrong sign.", "Doping only moves the Fermi level in the static crystal's bands, which is crude at 10²¹ per cm³. Phonon drag and polarons are left out, and whether the crystal can be so doped or so heated isn't calculated.", "The remaining notes are on the crystal's structure and ground state.", "r²SCAN puts Cu's and Ag's filled d levels too high, so such a compound's gap is typically 0.6 to 1.1 eV too narrow, and can close."], "caution": "Some of these results are doubtful; see the notes after them.", "values": {"net_doping_per_cm3": [1e+18, 1e+19, 1e+20, 1e+21], "seebeck_coefficient_microvolt_per_K": {"300 K": [-295, -123, -35, null], "600 K": [-388, -201, -70, null], "900 K": [-441, -256, -105, null]}, "seebeck_coefficient_with_scattering_by_density_of_states_microvolt_per_K": {"300 K": [-241, -81, -9, null], "600 K": [-329, -145, -22, null], "900 K": [-379, -190, -40, null]}, "seebeck_coefficient_by_axis_microvolt_per_K": {"a": {"300 K": [-297, -125, -38, null], "600 K": [-393, -206, -77, null], "900 K": [-447, -265, -120, null]}, "b": {"300 K": [-294, -122, -32, null], "600 K": [-385, -198, -64, null], "900 K": [-436, -249, -93, null]}, "c": {"300 K": [-294, -122, -33, null], "600 K": [-386, -198, -65, null], "900 K": [-438, -250, -94, null]}}, "conductivity_over_relaxation_time_1e18_per_ohm_m_s": {"300 K": [0.13, 1.2, 8.7, null], "600 K": [0.11, 1.1, 8.4, null], "900 K": [0.1, 0.99, 7.9, null]}, "conductivity_over_relaxation_time_by_axis_1e18_per_ohm_m_s": {"a": {"300 K": [0.14, 1.4, 11, null], "600 K": [0.13, 1.3, 11, null], "900 K": [0.13, 1.2, 10, null]}, "b": {"300 K": [0.11, 0.98, 6.8, null], "600 K": [0.094, 0.89, 6.5, null], "900 K": [0.084, 0.79, 6.0, null]}, "c": {"300 K": [0.13, 1.2, 8.4, null], "600 K": [0.11, 1.1, 8.0, null], "900 K": [0.1, 0.97, 7.4, null]}}, "undoped_seebeck_coefficient_microvolt_per_K": {"600 K": -534, "900 K": -380}, "undoped_seebeck_coefficient_with_scattering_by_density_of_states_microvolt_per_K": {"600 K": -791, "900 K": -532}, "undoped_seebeck_coefficient_by_axis_microvolt_per_K": {"a": {"600 K": -392, "900 K": -295}, "b": {"600 K": -590, "900 K": -425}, "c": {"600 K": -684, "900 K": -463}}, "undoped_conductivity_over_relaxation_time_1e18_per_ohm_m_s": {"600 K": 0.00045, "900 K": 0.017}, "undoped_conductivity_over_relaxation_time_by_axis_1e18_per_ohm_m_s": {"a": {"600 K": 0.00057, "900 K": 0.022}, "b": {"600 K": 0.00035, "900 K": 0.013}, "c": {"600 K": 0.00041, "900 K": 0.016}}, "undoped_carriers_of_each_sign_per_cm3": {"600 K": 3200000000000000.0, "900 K": 1.4e+17}, "fermi_level_above_the_conduction_band_bottom_eV": {"300 K": [-0.02, 0.07, 0.3, null], "600 K": [-0.1, 0.04, 0.29, null], "900 K": [-0.21, -0.02, 0.26, null]}, "conductivity_mass_in_electron_masses": {"300 K": [0.22, 0.24, 0.32, null], "600 K": [0.25, 0.26, 0.33, null], "900 K": [0.28, 0.28, 0.36, null]}, "seebeck_mass_in_electron_masses": {"300 K": [0.21, 0.22, 0.25, null], "600 K": [0.22, 0.22, 0.26, null], "900 K": [0.23, 0.24, 0.27, null]}, "highest_power_factor_over_relaxation_time_1e10_W_per_m_K2_s": {"300 K": 1.8, "600 K": 4.9, "900 K": 9.3}, "doping_at_that_power_factor_per_cm3": {"300 K": 9e+18, "600 K": 3e+19, "900 K": 3e+20}, "seebeck_coefficient_at_that_power_factor_microvolt_per_K": {"300 K": -133, "600 K": -137, "900 K": -71}, "with_a_coefficient_of_at_least_100_microvolt_per_K": {"highest_power_factor_over_relaxation_time_1e10_W_per_m_K2_s": {"900 K": 8.9}, "doping_at_that_power_factor_per_cm3": {"900 K": 6e+19}, "seebeck_coefficient_at_that_power_factor_microvolt_per_K": {"900 K": -132}}, "gap_of_these_bands_eV": 0.93}, "structure": {"cell": {"a": 7.665, "b": 7.04, "c": 6.636}, "sites": [["Ag", "4b", 0.2412, 0.1707, 0], ["Hg", "2a", 0, 0.3673, 0.4858], ["Si", "2a", 0, 0.6756, 0.9825], ["S", "2a", 0, 0.3913, 0.8726], ["S", "2a", 0, 0.6852, 0.3037], ["S", "4b", 0.2252, 0.827, 0.8778]], "relaxed_in": "r²SCAN", "starting_structure": "a guess, made by putting other elements into another crystal's structure, and relaxing or resizing it with learned potentials"}, "ground_state": {"method": "r²SCAN", "program": "dft", "energy_above_hull_meV_per_atom": 0, "magnetic_order": "none"}, "notes_on_the_results": {"notes": ["The bands have a gap of 0.93 eV, against a gap of 0.94 eV without spin–orbit coupling.", "Within 0.3 eV of their bottom, the conduction bands have minima at Γ (one valley).", "The undoped values hang on the gap, and the coefficient above all on the assumption that electrons and holes have the same relaxation time. At 600 K they hold only for a perfect crystal, since a real one's defects can outnumber so few carriers. At 300 K the gap is too wide for the sums to give them.", "A null Seebeck coefficient at one doping is where the Fermi level would lie over 0.5 eV beyond the gap, which wasn't calculated.", "The highest power factor is sought among the dopings of 10¹⁷ to 10²¹ per cm³ that give the coefficient the carriers' own sign, and leave the Fermi level within 0.5 eV of the gap. At 900 K it is still rising at one of those limits. At 900 K its coefficient is under 100 μV/K in size, so the carriers' own conduction of heat would leave a poor thermoelectric."]}, "run_times": {"this_property": ["r²SCAN+SOC single point with band energies, 3 runs (16 atoms, 54 k-points): from 45 s (bands at 30 k-points) to 1.7 min (bands at 59 k-points) on 16 vCPUs (Intel Xeon), summing to 3.2 min.", "BoltzTraP2, band interpolation and Boltzmann transport (16 atoms, 18 bands, 99 irreducible k-points): 4 s on 4 vCPUs (AMD EPYC).", "BoltzTraP2, band interpolation and search for valleys (16 atoms, 18 bands, 99 irreducible k-points): 2 s on 4 vCPUs (AMD EPYC).", "Together these used 52 vCPU-minutes."]}}